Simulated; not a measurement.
{"formula": "MgCuAl", "space_group": "Amm2", "property": "Bader charges", "method": {"name": "r²SCAN, with Bader's analysis of the density", "program": "our DFT code", "known_error": "In our tests on over 100 crystals, our DFT code's and VASP's mean charges of an element differed by 0.01 e in the median, and by about 0.3 e at most, in perchlorates, where our DFT code's match a calculation with all the electrons."}, "notes": ["Sites are numbered by element in the order of the structure's list, and are given only where an element's atoms differ by 0.05 e or more.", "A Bader charge is not an oxidation state: in a salt it's usually smaller, and in an alloy it also counts how the atoms share the space.", "Our own script averages the atoms' charges, and gives any maximum of the density on a bond between two like atoms of a non-metal or metalloid to those atoms.", "Electrons between the atoms, as in an electride, count as an atom's unless the density has a maximum there."], "values": {"mean_charges_e": {"Mg": 1.57, "Cu": -1.61, "Al": 0.04}, "charges_of_unlike_sites_e": {"Cu1": -1.96, "Cu2": -1.25, "Al1": 0.51, "Al2": -0.11, "Al3": -0.13}, "mean_basin_volumes_Å3": {"Mg": 6.3, "Cu": 23.1, "Al": 17.8}}, "structure": {"cell": {"a": 8.26, "b": 5.162, "c": 8.847}, "sites": [["Mg", "4c", 0.18, 0, 0], ["Mg", "4c", 0.2978, 0, 0.3303], ["Cu", "4c", 0.2527, 0, 0.668], ["Cu", "4d", 0, 0.2487, 0.2596], ["Al", "2a", 0, 0, 0.5101], ["Al", "2b", 0.5, 0, 0.834], ["Al", "4e", 0.5, 0.2501, 0.083]], "relaxed_in": "r²SCAN", "starting_structure": "a guess, made by putting other elements into another crystal's structure, and relaxing or resizing it with learned potentials"}, "ground_state": {"method": "r²SCAN", "program": "our DFT code", "energy_above_hull_meV_per_atom": 51, "magnetic_order": "none"}, "notes_on_the_results": {"notes": ["The remaining notes are on the crystal's structure and ground state.", "The crystal lies 51 meV per atom above another structure of this formula, one from our own calculations in space group Cmcm."]}, "run_times": {"this_property": ["Our DFT code, r²SCAN single point with Bader charges (12 atoms, 500 k-points): 14 s on 16 vCPUs (Intel Xeon)."]}}